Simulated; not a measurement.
{"series": "Pairs of Mg on a site of Hf with a defect on a site of Hf in polar Hf0.5Zr0.5O2 with its cations ordered, at the charge -1", "what_changes": "the partner", "about": "These values are gathered from the members' own records, and the series may have further members that aren't given here. A pair of members is compared in the methods that have both. The methods disagree on it if two put it in opposite orders, each by more than any stated margin, and it's otherwise too close to tell if one is within that margin. Signs are counted likewise. A percentage is null where the mean size is within the margin. Agreement between methods doesn't show that they're right.", "quantities": [{"quantity": "the relaxation volume with the Fermi level tied to the valence band's edge, in Å³", "methods_and_checks": ["Plane-wave PAW DFT, from supercells' stresses, with each method on its own lattice. Against measurements, and as a share of their mean size, HSE06 missed the volumes of 12 dopants in Si, Ge, GaAs and diamond by 20% on average, the pressure shifts of 16 levels in Si, Ge, GaAs and InP by 19%, and the traceless dipoles of 6 defects in Si and diamond by 26%, with every clear sign right. Most of those levels' shifts are largely the band's own. No other host was checked, and so no oxide or nitride."], "members": [{"member": "La on a site of Hf", "HSE06": 12.5, "DD-r²SCAN": 12.4, "r²SCAN": 12.5}, {"member": "Sc on a site of Hf", "HSE06": 3.2, "DD-r²SCAN": 3.2, "r²SCAN": 3.3}, {"member": "Ta on a site of Hf", "HSE06": -1.8, "DD-r²SCAN": -1.8, "r²SCAN": -1.7}, {"member": "W on a site of Hf", "HSE06": -3.0, "DD-r²SCAN": -2.9, "r²SCAN": -2.6}, {"member": "Y on a site of Hf", "HSE06": 7.3, "DD-r²SCAN": 7.3, "r²SCAN": 7.4}], "agreement": {"margin": 0.7, "all methods": {"on_each_member's_sign": {"agree": 5, "disagree": 0}, "on_each_pair's_order": {"agree": 10, "disagree": 0}}, "DD-r²SCAN against HSE06": {"on_each_member's_sign": {"agree": 5, "disagree": 0}, "on_each_pair's_order": {"agree": 10, "disagree": 0}, "mean_difference": 0.0, "mean_absolute_difference_as_percent_of_the_mean_size": 0.7, "mean_absolute_difference_in_changes_between_members_as_percent_of_their_mean_size": 1.0}, "r²SCAN against HSE06": {"on_each_member's_sign": {"agree": 5, "disagree": 0}, "on_each_pair's_order": {"agree": 10, "disagree": 0}, "mean_difference": 0.14, "mean_absolute_difference_as_percent_of_the_mean_size": 2.5, "mean_absolute_difference_in_changes_between_members_as_percent_of_their_mean_size": 2.0}}}]}